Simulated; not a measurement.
{"series": "Adsorption of AlCl3 on wurtzite ZnO(10-10)", "what_changes": "how the surface is ended", "about": "These values are gathered from the members' own records, and the series may have further members that aren't given here. A pair of members is compared in the methods that have both. The methods disagree on it if two put it in opposite orders, each by more than any stated margin, and it's otherwise too close to tell if one is within that margin. Signs are counted likewise. A percentage is null where the mean size is within the margin. Agreement between methods doesn't show that they're right.", "quantities": [{"quantity": "adsorption energy, in eV", "methods_and_checks": ["Plane-wave PAW DFT, with one adsorbate in a periodic slab's cell. A learned potential proposed the poses, r²SCAN+rVV10 relaxed the best, and the other functionals took its lowest structure, which they relaxed again on metals and left as it was elsewhere, so another form may be lower in them. Each value is for the lowest structure found in which the adsorbate stays whole, counted from the clean slab and the free adsorbate, and is negative for binding. A member that reacted in every start, or in effect in its lowest structure, is missing. Reactions weren't searched for and no barrier was calculated, so a member with no remark on a lower product may be only metastable too. Members can also differ in their cell, as each one's coverage shows, and unlike surfaces in their slab's thickness and in how fully they're ended."], "members": [{"member": "bare wurtzite ZnO(10-10)", "note": "0.7 per nm²; Al bonded to the surface's O at 1.87 Å; counted from the monomer, though its vapour can be largely dimers; its class is unchecked against measurements", "r²SCAN+rVV10": -3.75, "rev-vdW-DF2": -3.31, "RPBE-D3": -3.39, "HSE06-D3": -3.89, "ωB97M-V": -3.87}, {"member": "fluorinated wurtzite ZnO(10-10), with 11.9 F per nm²", "note": "0.7 per nm²; Al bonded to the surface's O at 1.74 Å, with 2 Zn–F and 1 Zn–O bonds of the slab opened; counted from a metastable form of the clean slab; counted from the monomer, though its vapour can be largely dimers; the search also met a lower product of a reaction, at -3.04 eV in r²SCAN+rVV10; its class is unchecked against measurements", "r²SCAN+rVV10": -2.4, "rev-vdW-DF2": -1.62, "RPBE-D3": -1.13, "HSE06-D3": -2.15, "ωB97M-V": -2.3}, {"member": "hydroxylated wurtzite ZnO(10-10), with 3.0 terminal OH, 3.0 bridging OH and 3.0 H₂O per nm²", "note": "0.7 per nm²; Al bonded to the surface's O at 1.84 Å, hydrogen-bonded, with 1 O–H bond of the slab opened; counted from the monomer, though its vapour can be largely dimers; its class is unchecked against measurements", "r²SCAN+rVV10": -2.71, "rev-vdW-DF2": -2.23, "RPBE-D3": -2.13, "HSE06-D3": -2.74, "ωB97M-V": -2.72}], "agreement": {"margin": 0.05, "all methods": {"on_each_member's_sign": {"agree": 3, "disagree": 0}, "on_each_pair's_order": {"agree": 3, "disagree": 0}}, "rev-vdW-DF2 against r²SCAN+rVV10": {"on_each_member's_sign": {"agree": 3, "disagree": 0}, "on_each_pair's_order": {"agree": 3, "disagree": 0}, "mean_difference": 0.567, "mean_absolute_difference_as_percent_of_the_mean_size": 19.2, "mean_absolute_difference_in_changes_between_members_as_percent_of_their_mean_size": 25.2}, "RPBE-D3 against r²SCAN+rVV10": {"on_each_member's_sign": {"agree": 3, "disagree": 0}, "on_each_pair's_order": {"agree": 3, "disagree": 0}, "mean_difference": 0.737, "mean_absolute_difference_as_percent_of_the_mean_size": 24.9, "mean_absolute_difference_in_changes_between_members_as_percent_of_their_mean_size": 67.4}, "HSE06-D3 against r²SCAN+rVV10": {"on_each_member's_sign": {"agree": 3, "disagree": 0}, "on_each_pair's_order": {"agree": 3, "disagree": 0}, "mean_difference": 0.0267, "mean_absolute_difference_as_percent_of_the_mean_size": 4.7, "mean_absolute_difference_in_changes_between_members_as_percent_of_their_mean_size": 28.9}, "ωB97M-V against r²SCAN+rVV10": {"on_each_member's_sign": {"agree": 3, "disagree": 0}, "on_each_pair's_order": {"agree": 3, "disagree": 0}, "mean_difference": -0.01, "mean_absolute_difference_as_percent_of_the_mean_size": 2.6, "mean_absolute_difference_in_changes_between_members_as_percent_of_their_mean_size": 16.3}}}]}